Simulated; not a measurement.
{"material": "amorphous As₃₈Si₁₁Se₅₁", "family": "chalcogenide glasses", "design": {"Ge": 0, "As": 38, "Sb": 0, "Si": 11, "Ga": 0, "chalcogens": {"Se": 100}}, "nominal_atomic_percent": {"As": 38, "Si": 11, "Se": 51.0}, "method": "One small cell of this glass, which a learned potential quenched from the melt. r²SCAN-D3 in the DFT code relaxed the atoms without spin, in a cell whose volume the potential had set, and HSE06 was run on the result. A gap lies between a cell's highest filled and lowest empty levels at Γ. The gap without tail states leaves about four orbitals per hundred atoms out of each band. The formation energy is from the elements' crystals, with no correction. The quench is many orders of magnitude faster than any real melt's, and the glass has no hydrogen or pores, so a deposited film may be denser or lighter. This composition may crystallise or unmix when it is really melted. In tests r²SCAN-D3 lowered the potential's resting cells by 20 to 75 meV/atom, so the potential's structures are approximate.", "check_against_measurements": "None of these values has been checked against measurements.", "atoms_in_the_cell": {"As": 30, "Se": 41, "Si": 9}, "shows_crystalline_order": false, "formation_energy_ev_per_atom": -0.11, "r2scan_gap_ev": 0.613, "r2scan_gap_without_tail_states_ev": 1.741, "hse06_gap_ev": 0.912, "hse06_gap_without_tail_states_ev": 2.234, "relaxation": {"converged": true, "steps": 20, "energy_change_ev": -2.187, "largest_force_left_ev_per_angstrom": 0.037}, "structure_from_the_learned_potential": {"cubic_cell_side_angstrom": 13.51, "positions_angstrom": {"As": [[12.655, 4.298, 9.426], [8.476, 4.045, 5.644], [12.54, 2.466, 11.134], [6.065, 0.485, 3.286], [3.147, 12.097, 1.53], [13.277, 13.164, 4.583], [3.658, 5.597, 11.356], [10.123, 11.447, 8.617], [7.81, 9.275, 2.763], [12.589, 1.379, 7.828], [3.44, 9.099, 12.692], [9.73, 11.958, 0.868], [3.185, 10.676, 9.496], [10.388, 4.61, 8.408], [4.142, 1.871, 3.955], [5.023, 12.852, 6.762], [12.155, 7.052, 1.841], [4.307, 9.89, 1.386], [1.154, 10.291, 12.56], [4.349, 11.125, 11.687], [11.891, 11.302, 3.556], [12.283, 9.448, 7.041], [8.777, 7.66, 1.112], [12.34, 0.92, 1.497], [8.794, 8.42, 7.657], [9.283, 3.363, 11.859], [4.835, 0.327, 1.099], [0.488, 0.89, 9.822], [2.445, 12.385, 12.677], [4.862, 7.711, 10.921]], "Se": [[5.607, 5.124, 5.904], [12.603, 12.663, 6.862], [12.152, 7.065, 7.581], [5.116, 1.814, 6.892], [10.738, 3.453, 6.329], [8.461, 2.907, 3.536], [12.172, 6.125, 10.932], [10.611, 12.929, 10.534], [6.755, 4.097, 2.356], [2.22, 2.476, 9.202], [9.006, 2.751, 9.396], [8.277, 10.102, 9.34], [6.04, 7.646, 3.11], [3.446, 8.29, 9.117], [9.587, 12.036, 3.278], [9.051, 6.257, 4.879], [8.334, 5.577, 11.705], [7.446, 8.676, 12.86], [0.742, 3.428, 12.548], [6.646, 8.65, 6.555], [1.529, 2.578, 5.473], [10.091, 9.706, 6.014], [5.195, 12.091, 4.433], [2.593, 12.92, 6.889], [3.28, 5.348, 3.198], [12.859, 12.048, 1.47], [13.291, 5.379, 4.314], [0.648, 6.899, 0.478], [10.874, 8.69, 0.559], [11.816, 1.398, 3.848], [5.203, 4.372, 9.938], [3.216, 2.004, 1.731], [0.289, 9.033, 5.182], [9.076, 13.296, 7.431], [10.124, 0.819, 0.576], [0.878, 10.52, 10.193], [4.922, 5.205, 13.405], [7.183, 2.311, 12.443], [2.181, 6.129, 6.783], [7.358, 12.262, 0.232], [11.289, 4.96, 0.928]], "Si": [[1.894, 4.805, 4.959], [0.198, 6.899, 5.949], [6.646, 10.194, 0.861], [10.438, 0.945, 8.847], [6.882, 6.911, 5.107], [2.832, 1.648, 7.166], [6.407, 4.374, 11.878], [5.057, 4.098, 3.903], [12.963, 5.286, 12.907]]}}, "structure_relaxed_by_dft": {"cubic_cell_side_angstrom": 13.51, "positions_angstrom": {"As": [[12.885, 4.317, 9.622], [8.767, 4.22, 5.849], [12.611, 2.296, 11.034], [6.285, 0.572, 2.933], [3.274, 12.108, 1.565], [13.127, 13.2, 4.342], [3.735, 6.378, 10.772], [10.147, 11.384, 8.647], [7.698, 9.109, 2.809], [12.607, 1.276, 7.818], [3.29, 9.186, 12.501], [9.676, 12.077, 0.656], [1.952, 10.844, 9.714], [10.714, 4.631, 8.393], [4.314, 1.77, 3.842], [5.211, 12.718, 6.611], [12.113, 7.118, 1.789], [4.211, 9.826, 1.188], [0.929, 10.247, 13.287], [3.625, 11.375, 11.418], [12.076, 11.248, 3.089], [12.428, 9.517, 7.5], [8.61, 7.416, 1.156], [11.822, 1.34, 1.547], [8.87, 8.273, 7.738], [9.005, 3.326, 11.766], [4.89, 0.31, 0.866], [0.523, 0.667, 9.787], [2.018, 12.418, 12.963], [5.063, 8.417, 10.41]], "Se": [[5.813, 4.964, 5.891], [12.754, 12.654, 6.714], [12.737, 7.161, 8.11], [5.349, 1.624, 6.97], [11.12, 3.659, 6.257], [8.39, 2.794, 3.886], [11.679, 5.603, 11.293], [10.418, 12.924, 10.59], [7.072, 4.162, 2.503], [2.475, 2.077, 9.344], [9.217, 2.796, 9.236], [8.386, 9.968, 9.421], [5.805, 7.623, 3.241], [3.392, 9.023, 8.831], [9.707, 11.671, 3.038], [9.084, 6.369, 4.834], [8.138, 5.506, 11.413], [7.23, 8.301, 12.897], [0.707, 3.227, 12.606], [6.759, 8.584, 6.633], [1.702, 2.679, 5.667], [10.34, 9.544, 6.21], [6.01, 12.162, 4.396], [2.762, 12.851, 6.613], [3.335, 5.207, 3.213], [12.757, 12.547, 1.19], [0.13, 5.767, 4.586], [0.583, 6.791, 0.403], [10.679, 8.371, 0.305], [11.4, 1.272, 3.918], [5.019, 4.687, 9.488], [3.484, 2.156, 1.6], [0.623, 9.329, 5.795], [9.106, 13.19, 7.328], [9.597, 0.991, 0.664], [0.073, 10.099, 11.095], [4.572, 5.369, 12.88], [6.815, 2.359, 12.01], [2.706, 6.257, 6.902], [7.265, 12.004, 0.198], [11.402, 4.79, 1.363]], "Si": [[2.159, 4.88, 5.156], [0.668, 7.113, 6.346], [6.554, 9.926, 0.843], [10.407, 0.817, 8.802], [6.856, 6.886, 5.101], [3.052, 1.522, 7.199], [6.062, 4.456, 11.472], [5.2, 3.991, 3.856], [12.894, 5.011, 13.154]]}}, "run_times": ["a learned potential's quench at 0.5 K/ps in LAMMPS, 4 melts to a run, 4 runs (400 atoms): 4,892 to 5,128 s each on 4 vCPUs (AMD EPYC, Intel Xeon).", "a learned potential's quench of 6 small cells in LAMMPS (79 atoms): 142 s on 4 vCPUs (AMD EPYC).", "r²SCAN-D3 relaxation, 6 runs (78 to 80 atoms): 109 to 578 s each on 16 vCPUs (AMD EPYC, Intel Xeon).", "r²SCAN-D3 single point, 6 runs (78 to 80 atoms): 7 to 24 s each on 16 vCPUs (AMD EPYC, Intel Xeon).", "HSE06 single point, 6 runs (78 to 80 atoms): 28 to 75 s each on 16 vCPUs (AMD EPYC)."]}